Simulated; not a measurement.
{"material": "F-43m BeS(110) on P6₁ In₂Se₃(10-10)", "family": "junctions of semiconductors and insulators", "design": {"substrate": "In2Se3", "film": "BeS", "fit": 1}, "method": "One abrupt interface between two stoichiometric slabs in vacuum, at 0 K, with the film strained to the substrate. Indices are on the axes of each space group's standard setting. Each crystal was relaxed beforehand in r²SCAN+rVV10 in VASP. The learned potential PET-MAD ranked its faces and endings, and with D3 chose the arrangement, and but for magnetic metals and some other magnets set the film's thinning and inner displacements and each slab's far face, which DFT holds as they are. r²SCAN+rVV10 in our DFT code (PAW, 480 eV, dipole correction) relaxed up to 6 Å on each side of the interface, and the same atoms of each slab alone, for up to three pairs of endings. The values are those of the pair with the highest work of separation less the cost of its two cuts, which is the potential's less what the bare slabs gain in DFT. Band edges are those of the unstrained bulk crystals in HSE06, plus any spin–orbit shift from r²SCAN in VASP, lined up by the atoms' potentials in each slab's middle, and followed to the interface along any field there.", "check_against_measurements": {"summary": "The valence offsets were compared with published measurements on 103 pairs, whatever face was measured, and the conduction offsets on 40, many of them derived from measured gaps. They were 0.91 and 0.93 eV off (root mean square). Half of the valence offsets were within 0.38 eV, but 19 missed by over 1 eV, and the worst by 3.9 eV. Sorted afterwards, those with a face that is said to be made neutral by a partly filled plane, or with a warning of a field, did no better than predicting no change, and those with a gap of over 6 eV were about 1.2 eV off. The work and the dipole are unchecked. About a fifth of the library was added after this comparison: most of its magnets, ordered alloys and semimetals, every crystal of over 24 atoms, and those with Pr, Nd or a noble gas.", "properties": {"valence offset": {"bar": "missed, with a mean error in a change of 0.92 eV, against a bar of 0.35 and 1.76 for predicting no change", "least_change_taken_as_resolved": "0.95 eV"}, "conduction offset": {"bar": "missed, with a mean error in a change of 0.70 eV, against a bar of 0.35 and 1.42 for predicting no change", "least_change_taken_as_resolved": "0.95 eV"}}}, "known_limit": "Our DFT code often warns that a k-mesh, which is shifted off Γ, lacks the crystal's symmetry. For 107 bulk crystals with that warning, the HSE06 gaps were within 0.1 eV of VASP's. Its effect on the slabs is untested.", "warnings": ["Only those faces of In₂Se₃ that have small cells were tried, so it may have one of lower energy.", "Nothing tests how far the two crystals would react in time, or whether this interface could be grown. Other faces, endings or oxygen contents can give very different values."], "caution": "Some of these results are doubtful; see the notes after them.", "substrate": {"formula": "In2Se3", "space_group": "P6_1", "lattice_lengths_A": [7.203, 7.203, 19.316], "face": "(10-10)", "cells_in_the_ending": 1, "outer_planes_before_relaxing": "In₂Se₄, In₂Se₂ at 0.4 Å, Se₃ at 2.0 Å, In₄Se at 2.3 Å", "on_the_relaxed_bare_face": "each element's outermost atom lies at a depth of 0.0 Å for Se and 1.0 Å for In", "hse06_gap_eV": 1.86, "r2scan_rvv10_gap_without_spin_orbit_coupling_eV": 1.48, "spin_orbit_coupling_included": true, "bare_ionisation_energy_eV": 6.36, "bare_electron_affinity_eV": 4.5}, "film": {"formula": "BeS", "space_group": "F-43m", "lattice_lengths_A": [4.865, 4.865, 4.865], "face": "(110)", "cells_in_the_ending": 1, "outer_planes_before_relaxing": "BeS, BeS at 1.7 Å", "on_the_relaxed_bare_face": "each element's outermost atom lies at a depth of 0.0 Å for S and 0.4 Å for Be", "note": "The lattice lengths are the unstrained crystal's, and the bare levels the strained film's.", "hse06_gap_eV": 4.08, "r2scan_rvv10_gap_without_spin_orbit_coupling_eV": 3.53, "spin_orbit_coupling_included": false, "bare_ionisation_energy_eV": 7.27, "bare_electron_affinity_eV": 3.19}, "fit": "8 cells of BeS(110) on 1 of In₂Se₃(10-10), with [1-10] along [1-210], in 139.1 Å² and 296 atoms; the film is strained by +4.7% and −0.7% in the plane and −0.2% along its normal", "values": {"valence_offset_eV": -0.74, "conduction_offset_eV": 1.48, "work_of_separation_J_per_m2": 0.24, "shortest_distance_across_A": 2.3, "interface_dipole_eV": 0.17, "alignment": "straddling (type I), with the lower conduction edge in In₂Se₃ and the higher valence edge in In₂Se₃"}, "standard_errors": {}, "definitions": {"valence_offset_eV": "The film's valence edge less the substrate's.", "conduction_offset_eV": "The film's conduction edge less the substrate's.", "work_of_separation_J_per_m2": "The energy to part the interface into two relaxed slabs, with the film still strained.", "shortest_distance_across_A": "The shortest distance between an atom of the substrate and one of the film.", "interface_dipole_eV": "How far joining raises the film's levels against the substrate's, from where a common vacuum level puts them."}, "search": ["the learned potential PET-MAD, with D3's dispersion, relaxed 32 placings of 2 pairs of endings, and has a work of separation of 0.24 J/m² for this one", "In₂Se₃ ends, before relaxing and in one cell of its face, in In₂Se₄, In₂Se₂ at 0.4 Å, Se₃ at 2.0 Å, In₄Se at 2.3 Å", "BeS ends, before relaxing and in one cell of its face, in BeS, BeS at 1.7 Å"], "other_endings": ["in the same DFT with In₂Se₃ ending in Se₂, In₂Se at 0.5 Å, In₂Se₂ at 2.3 Å, In₂Se₄ at 2.6 Å (the cut goes through a plane of Se₃, and leaves it partly filled, with Se₂), which ranks 0.02 J/m² behind: valence offset −1.19 eV, conduction offset +1.02 eV, dipole +0.15 eV and work of separation 0.23 J/m², with a bare ionisation energy of 5.92 eV for In₂Se₃ and Be–Se nearest across (its joined cell's furthest atom, of Se, moved 0.83 Å)"], "bonding": "shortest distance across 2.30 Å (Be–Se, the film's atom first); contacts within 1.17 times their covalent radii and 0.7 Å of both atoms' shortest: Be–Se 1.4 per nm² at 2.30–2.53 Å, S–In 0.7 per nm² at 2.63 Å", "structure": {"cell_A": [[7.203, 0.0, 0.0], [0.0, 19.316, 0.0], [0.0, 0.0, 57.6]], "symbols": "Se Se Se In Se In In In Se Se Se Se Se In In In In Se Se Se Se Se In In In Se In Se Se Se Se Se Se In Se In In In Se Se Se Se Se In In In In Se Se Se Se Se In In In Se In Se Se Se Se Se Se In Se In In In Se Se Se Se Se In In In In Se Se Se Se Se In In In Se In Se Se Se Se Se Se In Se In In In Se Se Se Se Se In In In In Se Se Se Se Se In In In Se In Se Se Se Be S Be S Be S Be S Be S Be S Be S Be S Be S Be S Be S Be S Be S Be S Be S Be S Be S Be S Be S Be S Be S Be S Be S Be S Be S Be S Be S Be S Be S Be S Be S Be S Be S Be S Be S Be S Be S Be S Be S Be S Be S Be S Be S Be S Be S Be S Be S Be S Be S Be S Be S Be S Be S Be S Be S Be S Be S Be S Be S Be S Be S Be S Be S Be S Be S Be S Be S Be S Be S Be S Be S Be S Be S Be S Be S Be S Be S Be S Be S Be S Be S Be S Be S Be S Be S Be S Be S Be S", "substrate_atoms": 120, "positions_from_the_learned_potential_A": [[2.48, 18.68, 7.6], [4.63, 10.37, 7.46], [2.42, 6.29, 7.47], [2.98, 3.97, 8.12], [5.3, 15.63, 7.76], [4.66, 0.6, 8.2], [4.36, 12.81, 8.18], [2.75, 16.02, 8.29], [5.07, 2.86, 7.2], [2.02, 13.69, 7.6], [5.8, 6.84, 9.37], [1.23, 9.59, 9.55], [1.25, 2.77, 9.61], [1.19, 6.95, 9.63], [5.76, 9.68, 9.63], [1.43, 19.25, 10.0], [6.25, 16.29, 10.01], [6.12, 12.7, 10.13], [5.99, 19.05, 10.16], [1.54, 16.51, 10.58], [5.13, 3.63, 11.56], [2.16, 12.81, 11.74], [4.76, 6.54, 11.74], [2.56, 3.28, 11.85], [2.27, 10.16, 11.86], [2.17, 6.09, 11.89], [4.66, 13.39, 12.06], [4.6, 16.05, 12.0], [2.92, 0.42, 12.08], [4.71, 9.37, 12.06], [6.08, 18.99, 13.83], [0.73, 10.05, 13.94], [6.27, 6.39, 13.95], [6.08, 3.75, 13.97], [1.41, 15.77, 13.99], [1.29, 0.53, 14.07], [1.05, 12.89, 14.15], [6.03, 16.11, 14.22], [1.4, 3.17, 14.22], [5.69, 13.27, 14.39], [2.24, 6.83, 15.65], [4.87, 9.61, 15.84], [4.67, 2.9, 15.94], [4.79, 6.97, 16.01], [2.23, 9.67, 16.04], [4.98, 0.01, 16.18], [2.41, 16.63, 16.2], [2.53, 12.55, 16.27], [2.33, 19.27, 16.38], [4.96, 16.49, 16.56], [1.51, 3.61, 17.82], [5.8, 12.83, 17.99], [1.17, 6.45, 18.0], [6.15, 3.23, 18.07], [5.92, 10.19, 18.15], [5.79, 6.12, 18.22], [1.12, 13.41, 18.24], [0.93, 16.05, 18.26], [6.48, 0.39, 18.27], [1.12, 9.34, 18.38], [2.48, 18.99, 20.07], [4.33, 10.05, 20.18], [2.67, 6.39, 20.19], [2.48, 3.75, 20.21], [5.01, 15.77, 20.23], [4.89, 0.53, 20.31], [4.65, 12.89, 20.38], [2.43, 16.11, 20.45], [5.0, 3.17, 20.46], [2.09, 13.27, 20.63], [5.84, 6.83, 21.89], [1.27, 9.61, 22.07], [1.07, 2.9, 22.18], [1.19, 6.97, 22.25], [5.83, 9.67, 22.28], [1.38, 0.01, 22.42], [6.01, 16.63, 22.44], [6.14, 12.55, 22.51], [5.93, 19.27, 22.62], [1.36, 16.49, 22.8], [5.12, 3.61, 24.06], [2.2, 12.83, 24.23], [4.77, 6.45, 24.24], [2.55, 3.23, 24.31], [2.31, 10.19, 24.38], [2.19, 6.12, 24.46], [4.72, 13.41, 24.48], [4.53, 16.05, 24.5], [2.87, 0.39, 24.51], [4.73, 9.34, 24.62], [6.03, 19.05, 26.69], [0.75, 10.16, 26.41], [6.42, 6.46, 26.26], [6.2, 3.83, 26.39], [1.4, 15.81, 26.63], [1.34, 0.44, 26.64], [1.04, 12.95, 26.65], [5.98, 16.13, 26.77], [1.46, 3.1, 26.73], [5.65, 13.31, 26.9], [2.21, 7.0, 27.6], [5.03, 9.46, 27.89], [4.78, 3.72, 28.55], [4.66, 6.62, 28.18], [2.51, 9.81, 28.3], [4.97, 19.02, 29.12], [2.31, 16.46, 28.98], [2.32, 12.57, 28.94], [2.31, 19.16, 29.0], [4.93, 16.34, 29.22], [1.78, 4.28, 30.44], [5.42, 11.74, 30.91], [1.13, 6.65, 29.91], [6.65, 3.29, 30.38], [6.16, 9.41, 30.21], [5.72, 6.81, 30.55], [0.5, 13.13, 30.77], [0.98, 15.67, 31.03], [6.06, 0.91, 31.14], [1.55, 9.19, 30.64], [1.76, 16.8, 49.94], [3.56, 12.86, 50.4], [3.56, 14.04, 48.68], [1.76, 15.22, 48.63], [1.76, 16.45, 46.9], [3.56, 12.82, 46.92], [3.56, 14.04, 45.21], [1.76, 15.22, 45.21], [1.76, 16.45, 43.49], [3.56, 12.81, 43.49], [3.56, 14.04, 41.77], [1.76, 15.22, 41.77], [1.76, 16.45, 40.06], [3.56, 12.81, 40.06], [3.56, 14.04, 38.34], [1.76, 15.22, 38.34], [1.76, 16.48, 36.65], [3.56, 12.82, 36.64], [3.55, 14.07, 34.92], [1.77, 15.28, 34.91], [1.69, 16.61, 33.26], [3.55, 12.93, 33.2], [1.76, 11.97, 49.94], [3.56, 8.03, 50.4], [3.56, 9.21, 48.68], [1.76, 10.39, 48.63], [1.76, 11.63, 46.9], [3.56, 7.99, 46.92], [3.56, 9.21, 45.21], [1.76, 10.39, 45.21], [1.76, 11.62, 43.49], [3.56, 7.98, 43.49], [3.56, 9.21, 41.77], [1.76, 10.39, 41.77], [1.76, 11.62, 40.06], [3.56, 7.98, 40.06], [3.56, 9.21, 38.34], [1.76, 10.39, 38.34], [1.77, 11.64, 36.67], [3.57, 7.98, 36.63], [3.61, 9.21, 34.9], [1.8, 10.36, 34.97], [1.9, 11.94, 33.72], [3.57, 8.0, 33.19], [1.76, 7.14, 49.94], [3.56, 3.2, 50.4], [3.56, 4.38, 48.68], [1.76, 5.56, 48.63], [1.76, 6.8, 46.9], [3.56, 3.16, 46.92], [3.56, 4.38, 45.21], [1.76, 5.56, 45.21], [1.76, 6.79, 43.49], [3.56, 3.15, 43.49], [3.56, 4.38, 41.77], [1.76, 5.56, 41.77], [1.76, 6.79, 40.06], [3.56, 3.15, 40.06], [3.56, 4.38, 38.34], [1.76, 5.56, 38.34], [1.76, 6.78, 36.65], [3.55, 3.14, 36.63], [3.57, 4.3, 34.87], [1.76, 5.52, 34.93], [1.79, 7.1, 33.67], [3.56, 3.13, 33.14], [1.76, 2.31, 49.94], [3.56, 17.69, 50.4], [3.56, 18.87, 48.68], [1.76, 0.73, 48.63], [1.76, 1.97, 46.9], [3.56, 17.65, 46.92], [3.56, 18.86, 45.21], [1.76, 0.74, 45.21], [1.76, 1.96, 43.49], [3.56, 17.64, 43.49], [3.56, 18.86, 41.77], [1.76, 0.74, 41.77], [1.76, 1.96, 40.06], [3.56, 17.64, 40.06], [3.56, 18.86, 38.34], [1.76, 0.74, 38.34], [1.75, 1.95, 36.64], [3.55, 17.64, 36.62], [3.53, 18.82, 34.84], [1.74, 0.72, 34.92], [1.76, 2.26, 33.58], [3.52, 17.66, 33.08], [5.36, 16.8, 49.94], [7.16, 12.86, 50.4], [7.16, 14.04, 48.68], [5.36, 15.22, 48.63], [5.36, 16.45, 46.9], [7.16, 12.82, 46.92], [7.16, 14.04, 45.21], [5.36, 15.22, 45.21], [5.36, 16.45, 43.49], [7.16, 12.81, 43.49], [7.16, 14.04, 41.77], [5.36, 15.22, 41.77], [5.36, 16.45, 40.06], [7.16, 12.81, 40.06], [7.16, 14.04, 38.34], [5.36, 15.22, 38.34], [5.36, 16.47, 36.65], [7.17, 12.82, 36.63], [0.01, 14.15, 34.97], [5.36, 15.23, 34.92], [5.32, 16.8, 33.57], [0.09, 12.82, 33.34], [5.36, 11.97, 49.94], [7.16, 8.03, 50.4], [7.16, 9.21, 48.68], [5.36, 10.39, 48.63], [5.36, 11.63, 46.9], [7.16, 7.99, 46.92], [7.16, 9.21, 45.21], [5.36, 10.39, 45.21], [5.36, 11.62, 43.49], [7.16, 7.98, 43.49], [7.16, 9.21, 41.77], [5.36, 10.39, 41.77], [5.36, 11.62, 40.06], [7.16, 7.98, 40.06], [7.16, 9.21, 38.34], [5.36, 10.39, 38.34], [5.36, 11.63, 36.61], [7.16, 7.98, 36.64], [7.15, 9.24, 34.94], [5.38, 10.43, 34.84], [5.37, 11.85, 33.21], [7.17, 8.0, 33.28], [5.36, 7.14, 49.94], [7.16, 3.2, 50.4], [7.16, 4.38, 48.68], [5.36, 5.56, 48.63], [5.36, 6.8, 46.9], [7.16, 3.16, 46.92], [7.16, 4.38, 45.21], [5.36, 5.56, 45.21], [5.36, 6.79, 43.49], [7.16, 3.15, 43.49], [7.16, 4.38, 41.77], [5.36, 5.56, 41.77], [5.36, 6.79, 40.06], [7.16, 3.15, 40.06], [7.16, 4.38, 38.34], [5.36, 5.56, 38.34], [5.36, 6.78, 36.65], [7.15, 3.14, 36.63], [7.13, 4.37, 34.92], [5.34, 5.53, 34.93], [5.35, 7.06, 33.61], [7.09, 3.14, 33.23], [5.36, 2.31, 49.94], [7.16, 17.69, 50.4], [7.16, 18.87, 48.68], [5.36, 0.73, 48.63], [5.36, 1.97, 46.9], [7.16, 17.65, 46.92], [7.16, 18.86, 45.21], [5.36, 0.74, 45.21], [5.36, 1.96, 43.49], [7.16, 17.64, 43.49], [7.16, 18.86, 41.77], [5.36, 0.74, 41.77], [5.36, 1.96, 40.06], [7.16, 17.64, 40.06], [7.16, 18.86, 38.34], [5.36, 0.74, 38.34], [5.34, 1.94, 36.63], [7.15, 17.65, 36.65], [7.12, 18.86, 34.92], [5.32, 0.69, 34.92], [5.31, 1.99, 33.31], [7.11, 17.71, 33.23]], "relaxed_positions_A": [[2.48, 18.68, 7.6], [4.63, 10.37, 7.46], [2.42, 6.29, 7.47], [2.98, 3.97, 8.12], [5.3, 15.63, 7.76], [4.66, 0.6, 8.2], [4.36, 12.81, 8.18], [2.75, 16.02, 8.29], [5.07, 2.86, 7.2], [2.02, 13.69, 7.6], [5.8, 6.84, 9.37], [1.23, 9.59, 9.55], [1.25, 2.77, 9.61], [1.19, 6.95, 9.63], [5.76, 9.68, 9.63], [1.43, 19.25, 10.0], [6.25, 16.29, 10.01], [6.12, 12.7, 10.13], [5.99, 19.05, 10.16], [1.54, 16.51, 10.58], [5.13, 3.63, 11.56], [2.16, 12.81, 11.74], [4.76, 6.54, 11.74], [2.56, 3.28, 11.85], [2.27, 10.16, 11.86], [2.17, 6.09, 11.89], [4.66, 13.39, 12.06], [4.6, 16.05, 12.0], [2.92, 0.42, 12.08], [4.71, 9.37, 12.06], [6.08, 18.99, 13.83], [0.73, 10.05, 13.94], [6.27, 6.39, 13.95], [6.08, 3.75, 13.97], [1.41, 15.77, 13.99], [1.29, 0.53, 14.07], [1.05, 12.89, 14.15], [6.03, 16.11, 14.22], [1.4, 3.17, 14.22], [5.69, 13.27, 14.39], [2.24, 6.83, 15.65], [4.87, 9.61, 15.84], [4.67, 2.9, 15.94], [4.79, 6.97, 16.01], [2.23, 9.67, 16.04], [4.98, 0.01, 16.18], [2.41, 16.63, 16.2], [2.53, 12.55, 16.27], [2.33, 19.27, 16.38], [4.96, 16.49, 16.56], [1.51, 3.61, 17.82], [5.8, 12.83, 17.99], [1.17, 6.45, 18.0], [6.15, 3.23, 18.07], [5.92, 10.19, 18.15], [5.79, 6.12, 18.22], [1.12, 13.41, 18.24], [0.93, 16.05, 18.26], [6.48, 0.39, 18.27], [1.12, 9.34, 18.38], [2.48, 18.99, 20.07], [4.33, 10.05, 20.18], [2.67, 6.39, 20.19], [2.48, 3.75, 20.21], [5.01, 15.77, 20.23], [4.89, 0.53, 20.31], [4.65, 12.89, 20.38], [2.43, 16.11, 20.45], [5.0, 3.17, 20.46], [2.09, 13.27, 20.63], [5.84, 6.83, 21.89], [1.27, 9.61, 22.07], [1.07, 2.9, 22.18], [1.19, 6.97, 22.25], [5.83, 9.67, 22.28], [1.38, 0.01, 22.42], [6.01, 16.63, 22.44], [6.14, 12.55, 22.51], [5.93, 19.27, 22.62], [1.36, 16.49, 22.8], [5.12, 3.61, 24.06], [2.2, 12.83, 24.23], [4.77, 6.45, 24.24], [2.55, 3.23, 24.31], [2.31, 10.19, 24.38], [2.19, 6.12, 24.46], [4.72, 13.41, 24.48], [4.53, 16.05, 24.5], [2.87, 0.39, 24.51], [4.73, 9.34, 24.62], [6.03, 19.05, 26.67], [0.75, 10.15, 26.41], [6.41, 6.45, 26.26], [6.2, 3.81, 26.4], [1.39, 15.82, 26.62], [1.34, 0.44, 26.63], [1.04, 12.94, 26.65], [5.98, 16.13, 26.77], [1.47, 3.1, 26.74], [5.65, 13.32, 26.91], [2.19, 6.99, 27.59], [5.02, 9.47, 27.88], [4.78, 3.69, 28.56], [4.65, 6.63, 28.17], [2.51, 9.82, 28.3], [4.97, 19.03, 29.1], [2.31, 16.47, 28.96], [2.31, 12.58, 28.94], [2.31, 19.17, 29.01], [4.94, 16.34, 29.22], [1.79, 4.28, 30.43], [5.41, 11.73, 30.9], [1.11, 6.64, 29.9], [6.68, 3.26, 30.33], [6.17, 9.41, 30.2], [5.7, 6.79, 30.55], [0.48, 13.16, 30.74], [0.99, 15.67, 31.03], [6.08, 0.88, 31.13], [1.55, 9.2, 30.64], [1.76, 16.8, 49.96], [3.56, 12.86, 50.43], [3.56, 14.04, 48.7], [1.76, 15.22, 48.65], [1.76, 16.46, 46.92], [3.56, 12.82, 46.95], [3.56, 14.04, 45.23], [1.76, 15.22, 45.23], [1.76, 16.45, 43.52], [3.56, 12.81, 43.52], [3.56, 14.04, 41.8], [1.76, 15.22, 41.8], [1.76, 16.45, 40.08], [3.56, 12.81, 40.08], [3.56, 14.04, 38.37], [1.76, 15.22, 38.37], [1.76, 16.48, 36.66], [3.56, 12.82, 36.66], [3.55, 14.07, 34.93], [1.77, 15.28, 34.92], [1.69, 16.61, 33.27], [3.55, 12.92, 33.21], [1.76, 11.97, 49.96], [3.56, 8.03, 50.43], [3.56, 9.21, 48.7], [1.76, 10.39, 48.65], [1.76, 11.63, 46.92], [3.56, 7.99, 46.95], [3.56, 9.21, 45.23], [1.76, 10.39, 45.23], [1.76, 11.62, 43.52], [3.56, 7.98, 43.52], [3.56, 9.21, 41.8], [1.76, 10.39, 41.8], [1.76, 11.62, 40.08], [3.56, 7.98, 40.08], [3.56, 9.21, 38.37], [1.76, 10.39, 38.37], [1.78, 11.64, 36.69], [3.57, 7.98, 36.65], [3.61, 9.2, 34.91], [1.8, 10.36, 34.98], [1.9, 11.92, 33.72], [3.57, 7.99, 33.2], [1.76, 7.14, 49.96], [3.56, 3.2, 50.43], [3.56, 4.38, 48.7], [1.76, 5.56, 48.65], [1.76, 6.8, 46.92], [3.56, 3.16, 46.95], [3.56, 4.38, 45.23], [1.76, 5.56, 45.23], [1.76, 6.79, 43.52], [3.56, 3.15, 43.52], [3.56, 4.38, 41.8], [1.76, 5.56, 41.8], [1.76, 6.79, 40.08], [3.56, 3.15, 40.08], [3.56, 4.38, 38.37], [1.76, 5.56, 38.37], [1.77, 6.79, 36.67], [3.55, 3.14, 36.66], [3.57, 4.3, 34.88], [1.76, 5.52, 34.95], [1.79, 7.08, 33.67], [3.57, 3.12, 33.16], [1.76, 2.31, 49.96], [3.56, 17.69, 50.43], [3.56, 18.87, 48.7], [1.76, 0.73, 48.65], [1.76, 1.97, 46.92], [3.56, 17.65, 46.95], [3.56, 18.86, 45.23], [1.76, 0.74, 45.23], [1.76, 1.96, 43.52], [3.56, 17.64, 43.52], [3.56, 18.86, 41.8], [1.76, 0.74, 41.8], [1.76, 1.96, 40.08], [3.56, 17.64, 40.08], [3.56, 18.86, 38.37], [1.76, 0.74, 38.37], [1.76, 1.95, 36.66], [3.56, 17.65, 36.64], [3.53, 18.82, 34.85], [1.74, 0.72, 34.93], [1.76, 2.25, 33.57], [3.52, 17.66, 33.1], [5.36, 16.8, 49.96], [7.16, 12.86, 50.43], [7.16, 14.04, 48.7], [5.36, 15.22, 48.65], [5.36, 16.46, 46.92], [7.16, 12.82, 46.95], [7.16, 14.04, 45.23], [5.36, 15.22, 45.23], [5.36, 16.45, 43.52], [7.16, 12.81, 43.52], [7.16, 14.04, 41.8], [5.36, 15.22, 41.8], [5.36, 16.45, 40.08], [7.16, 12.81, 40.08], [7.16, 14.04, 38.37], [5.36, 15.22, 38.37], [5.36, 16.47, 36.67], [7.17, 12.82, 36.65], [0.02, 14.14, 34.97], [5.36, 15.24, 34.93], [5.32, 16.79, 33.58], [0.1, 12.82, 33.32], [5.36, 11.97, 49.96], [7.16, 8.03, 50.43], [7.16, 9.21, 48.7], [5.36, 10.39, 48.65], [5.36, 11.63, 46.92], [7.16, 7.99, 46.95], [7.16, 9.21, 45.23], [5.36, 10.39, 45.23], [5.36, 11.62, 43.52], [7.16, 7.98, 43.52], [7.16, 9.21, 41.8], [5.36, 10.39, 41.8], [5.36, 11.62, 40.08], [7.16, 7.98, 40.08], [7.16, 9.21, 38.37], [5.36, 10.39, 38.37], [5.36, 11.63, 36.63], [7.16, 7.98, 36.66], [7.15, 9.23, 34.94], [5.38, 10.43, 34.85], [5.36, 11.84, 33.2], [7.17, 7.98, 33.28], [5.36, 7.14, 49.96], [7.16, 3.2, 50.43], [7.16, 4.38, 48.7], [5.36, 5.56, 48.65], [5.36, 6.8, 46.92], [7.16, 3.16, 46.95], [7.16, 4.38, 45.23], [5.36, 5.56, 45.23], [5.36, 6.79, 43.52], [7.16, 3.15, 43.52], [7.16, 4.38, 41.8], [5.36, 5.56, 41.8], [5.36, 6.79, 40.08], [7.16, 3.15, 40.08], [7.16, 4.38, 38.37], [5.36, 5.56, 38.37], [5.36, 6.79, 36.67], [7.15, 3.14, 36.65], [7.13, 4.37, 34.93], [5.35, 5.53, 34.95], [5.36, 7.04, 33.6], [7.1, 3.14, 33.24], [5.36, 2.31, 49.96], [7.16, 17.69, 50.43], [7.16, 18.87, 48.7], [5.36, 0.73, 48.65], [5.36, 1.97, 46.92], [7.16, 17.65, 46.95], [7.16, 18.86, 45.23], [5.36, 0.74, 45.23], [5.36, 1.96, 43.52], [7.16, 17.64, 43.52], [7.16, 18.86, 41.8], [5.36, 0.74, 41.8], [5.36, 1.96, 40.08], [7.16, 17.64, 40.08], [7.16, 18.86, 38.37], [5.36, 0.74, 38.37], [5.34, 1.94, 36.64], [7.16, 17.65, 36.67], [7.13, 18.86, 34.93], [5.32, 0.7, 34.94], [5.32, 1.99, 33.32], [7.11, 17.7, 33.24]], "largest_force_eV_per_A": 0.027}, "notes_on_the_results": {"warnings": ["The joined cell has rearranged, moving an atom of Se in In₂Se₃ by 1.2 Å, and another search could end elsewhere."]}, "run_times": ["structure search with the learned potential PET-MAD and D3 (296 atoms): 985 s on 16 vCPUs (AMD EPYC).", "r²SCAN+rVV10 potentials and edges of a bulk crystal in our DFT code, 2 runs (2 to 30 atoms): 4 to 32 s each on 16 vCPUs (AMD EPYC).", "HSE06 band edges of a bulk crystal in our DFT code (30 atoms): 81 s on 60 vCPUs (Intel Xeon).", "HSE06 band edges of a bulk crystal in our DFT code (2 atoms): 6 s on 16 vCPUs (AMD EPYC).", "r²SCAN+rVV10 relaxation of a slab in our DFT code, 5 runs (120 to 296 atoms): 217 to 1,364 s each on 16 vCPUs (AMD EPYC, Intel Xeon).", "r²SCAN+rVV10 single point of a slab in our DFT code, 2 runs (296 atoms): 405 to 411 s each on 60 vCPUs (Intel Xeon).", "r²SCAN+rVV10 single point of a slab in our DFT code, 3 runs (120 to 176 atoms): 75 to 267 s each on 16 vCPUs (AMD EPYC, Intel Xeon)."]}